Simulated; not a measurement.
{"material": "Fm-3m NiO(100) on P4₂/mnm NiF₂(100)", "family": "junctions of semiconductors and insulators", "design": {"substrate": "NiF2", "film": "NiO", "fit": 1}, "method": "One abrupt interface between two stoichiometric slabs in vacuum, at 0 K, with the film strained to the substrate. Indices are on the axes of each space group's standard setting. Each crystal was relaxed beforehand in r²SCAN+rVV10 in VASP. The learned potential PET-MAD ranked its faces and endings, and with D3 chose the arrangement, and but for magnetic metals and some other magnets set the film's thinning and inner displacements and each slab's far face, which DFT holds as they are. r²SCAN+rVV10 in our DFT code (PAW, 480 eV, dipole correction) relaxed up to 6 Å on each side of the interface, and the same atoms of each slab alone, for up to three pairs of endings. The values are those of the pair with the highest work of separation less the cost of its two cuts, which is the potential's less what the bare slabs gain in DFT. Band edges are those of the unstrained bulk crystals in HSE06, plus any spin–orbit shift from r²SCAN in VASP, lined up by the atoms' potentials in each slab's middle, and followed to the interface along any field there.", "check_against_measurements": {"summary": "The valence offsets were compared with published measurements on 103 pairs, whatever face was measured, and the conduction offsets on 40, many of them derived from measured gaps. They were 0.91 and 0.93 eV off (root mean square). Half of the valence offsets were within 0.38 eV, but 19 missed by over 1 eV, and the worst by 3.9 eV. Sorted afterwards, those with a face that is said to be made neutral by a partly filled plane, or with a warning of a field, did no better than predicting no change, and those with a gap of over 6 eV were about 1.2 eV off. The work and the dipole are unchecked. About a fifth of the library was added after this comparison: most of its magnets, ordered alloys and semimetals, every crystal of over 24 atoms, and those with Pr, Nd or a noble gas.", "properties": {"valence offset": {"bar": "missed, with a mean error in a change of 0.92 eV, against a bar of 0.35 and 1.76 for predicting no change", "least_change_taken_as_resolved": "0.95 eV"}, "conduction offset": {"bar": "missed, with a mean error in a change of 0.70 eV, against a bar of 0.35 and 1.42 for predicting no change", "least_change_taken_as_resolved": "0.95 eV"}}}, "known_limit": "Our DFT code often warns that a k-mesh, which is shifted off Γ, lacks the crystal's symmetry. For 107 bulk crystals with that warning, the HSE06 gaps were within 0.1 eV of VASP's. Its effect on the slabs is untested.", "warnings": ["HSE06 can miss a magnet's gap by over 1 eV. It makes those of iron(III)'s and chromium(III)'s oxides too wide, and those of manganese(II)'s compounds too narrow.", "Only one relative direction of the two magnets' spins was tried.", "Nothing tests how far the two crystals would react in time, or whether this interface could be grown. Other faces, endings or oxygen contents can give very different values."], "caution": "Some of these results are doubtful; see the notes after them.", "substrate": {"formula": "NiF2", "space_group": "P4_2/mnm", "lattice_lengths_A": [4.618, 4.618, 3.058], "face": "(100)", "cells_in_the_ending": 1, "outer_planes_before_relaxing": "F, Ni at 0.9 Å, F at 1.8 Å, F at 2.3 Å", "on_the_relaxed_bare_face": "each element's outermost atom lies at a depth of 0.0 Å for F and 0.9 Å for Ni", "space_group_note": "The group is that without the spins. The cell was relaxed in a magnetic order of lower symmetry.", "hse06_gap_eV": 5.99, "r2scan_rvv10_gap_without_spin_orbit_coupling_eV": 3.04, "spin_orbit_coupling_included": false, "bare_ionisation_energy_eV": 9.46, "bare_electron_affinity_eV": 3.47}, "film": {"formula": "NiO", "space_group": "Fm-3m", "lattice_lengths_A": [4.149, 4.149, 4.149], "face": "(100)", "cells_in_the_ending": 1, "outer_planes_before_relaxing": "Ni₂O₂, Ni₂O₂ at 2.1 Å", "on_the_relaxed_bare_face": "each element's outermost atom lies at a depth of 0.0 Å for O and 0.0 Å for Ni", "space_group_note": "The group is that without the spins. The cell was relaxed in a magnetic order of lower symmetry.", "note": "The lattice lengths are the unstrained crystal's, and the bare levels the strained film's.", "hse06_gap_eV": 4.63, "r2scan_rvv10_gap_without_spin_orbit_coupling_eV": 2.4, "spin_orbit_coupling_included": false, "bare_ionisation_energy_eV": 6.14, "bare_electron_affinity_eV": 1.51}, "fit": "3 cells of NiO(100) on 4 of NiF₂(100), with [01-1] along [001], in 56.5 Å² and 204 atoms; the film is strained by +4.9% and +4.3% in the plane and −2.1% along its normal", "values": {"valence_offset_eV": 2.83, "conduction_offset_eV": 1.47, "work_of_separation_J_per_m2": 1.21, "shortest_distance_across_A": 1.99, "interface_dipole_eV": -0.49, "alignment": "staggered (type II), with the lower conduction edge in NiF₂ and the higher valence edge in NiO"}, "standard_errors": {}, "definitions": {"valence_offset_eV": "The film's valence edge less the substrate's.", "conduction_offset_eV": "The film's conduction edge less the substrate's.", "work_of_separation_J_per_m2": "The energy to part the interface into two relaxed slabs, with the film still strained.", "shortest_distance_across_A": "The shortest distance between an atom of the substrate and one of the film.", "interface_dipole_eV": "How far joining raises the film's levels against the substrate's, from where a common vacuum level puts them."}, "search": ["the learned potential PET-MAD, with D3's dispersion, relaxed 32 placings, and has a work of separation of 1.29 J/m² for this one", "NiF₂ ends, before relaxing and in one cell of its face, in F, Ni at 0.9 Å, F at 1.8 Å, F at 2.3 Å", "NiO ends, before relaxing and in one cell of its face, in Ni₂O₂, Ni₂O₂ at 2.1 Å", "the potential has no spin, and was given Mg in place of Ni"], "other_endings": [], "bonding": "shortest distance across 1.99 Å (Ni–F, the film's atom first); contacts within 1.17 times their covalent radii and 0.7 Å of both atoms' shortest: Ni–F 7.1 per nm² at 1.99–2.01 Å, O–Ni 3.5 per nm² at 2.00 Å", "magnetism": ["bulk NiF₂ is antiferromagnetic, with 1.7 µB on Ni, which came lowest from 7 collinear starts in VASP's r²SCAN before it was relaxed, by 14 meV for each magnetic atom; longer and non-collinear orders weren't tried, and the real crystal's may differ", "in our DFT code's spheres, which differ from VASP's, its magnetic atoms nearest the interface have 1.7 µB on Ni, against 1.7 µB on Ni at the bare face; inside the slab they have 1.7 µB on Ni", "NiF₂'s cells are counted as magnetic ones, and its slab's moments needn't cancel", "bulk NiO is antiferromagnetic, with 1.6 µB on Ni, which came lowest from 3 collinear starts in VASP's r²SCAN before it was relaxed, by 170 meV for each magnetic atom; longer and non-collinear orders weren't tried, and the real crystal's may differ", "in our DFT code's spheres, which differ from VASP's, its magnetic atoms nearest the interface have 1.6 µB on Ni, against 1.6 µB on Ni at the bare face; inside the slab they have 1.6 µB on Ni", "NiO's cells are counted as magnetic ones, and its slab's moments needn't cancel", "with spins started as in the bulk, the joined cell has 0.1 µB, and its parts 0.0"], "moments_of_the_structures_atoms_bohr_magnetons": [-0.09, -1.67, -0.02, 0.02, 1.69, 0.04, -0.04, -1.7, -0.04, 0.04, 1.7, 0.04, -0.04, -1.7, -0.03, 0.04, 1.7, 0.04, -0.03, -1.7, -0.05, 0.03, 1.68, 0.1, -0.09, -1.67, -0.02, 0.02, 1.69, 0.04, -0.04, -1.7, -0.04, 0.04, 1.7, 0.04, -0.04, -1.7, -0.04, 0.03, 1.7, 0.02, -0.03, -1.64, -0.03, 0.1, 1.69, 0.1, -0.09, -1.67, -0.02, 0.02, 1.69, 0.04, -0.04, -1.7, -0.04, 0.04, 1.7, 0.04, -0.04, -1.7, -0.03, 0.04, 1.7, 0.04, -0.03, -1.7, -0.05, 0.03, 1.66, 0.05, -0.09, -1.67, -0.02, 0.02, 1.69, 0.04, -0.04, -1.7, -0.04, 0.04, 1.7, 0.04, -0.04, -1.7, -0.04, 0.03, 1.7, 0.02, -0.03, -1.64, -0.03, 0.06, 1.67, 0.05, 1.58, 0.05, -1.58, -0.05, 1.59, -0.04, -1.59, 0.04, 1.58, 0.0, -1.58, -0.0, 1.58, -0.0, -1.58, 0.0, 1.58, -0.0, -1.58, 0.0, 1.57, -0.0, -1.57, 0.0, 1.57, -0.01, -1.57, 0.01, 1.54, 0.02, -1.54, -0.01, 1.6, -0.04, -1.6, 0.04, 1.58, 0.05, -1.58, -0.05, 1.59, -0.04, -1.59, 0.04, 1.58, 0.0, -1.58, -0.0, 1.58, -0.0, -1.58, 0.0, 1.58, -0.0, -1.58, 0.0, 1.57, -0.0, -1.57, 0.0, 1.57, -0.0, -1.57, 0.0, 1.58, 0.01, -1.56, -0.0, 1.59, -0.01, -1.59, 0.06, 1.58, 0.05, -1.58, -0.05, 1.59, -0.04, -1.59, 0.04, 1.58, 0.0, -1.58, -0.0, 1.58, -0.0, -1.58, 0.0, 1.58, -0.0, -1.58, 0.0, 1.58, 0.0, -1.57, 0.0, 1.57, 0.01, -1.57, -0.0, 1.59, 0.01, -1.57, -0.01, 1.59, 0.03, -1.59, 0.09], "structure": {"cell_A": [[6.116, 0.0, 0.0], [0.0, 9.237, 0.0], [0.0, 0.0, 50.4]], "symbols": "F Ni F F Ni F F Ni F F Ni F F Ni F F Ni F F Ni F F Ni F F Ni F F Ni F F Ni F F Ni F F Ni F F Ni F F Ni F F Ni F F Ni F F Ni F F Ni F F Ni F F Ni F F Ni F F Ni F F Ni F F Ni F F Ni F F Ni F F Ni F F Ni F F Ni F F Ni F F Ni F Ni O Ni O Ni O Ni O Ni O Ni O Ni O Ni O Ni O Ni O Ni O Ni O Ni O Ni O Ni O Ni O Ni O Ni O Ni O Ni O Ni O Ni O Ni O Ni O Ni O Ni O Ni O Ni O Ni O Ni O Ni O Ni O Ni O Ni O Ni O Ni O Ni O Ni O Ni O Ni O Ni O Ni O Ni O Ni O Ni O Ni O Ni O Ni O Ni O Ni O Ni O Ni O Ni O Ni O", "substrate_atoms": 96, "positions_from_the_learned_potential_A": [[6.11, 1.66, 7.08], [1.53, 2.25, 8.06], [6.11, 3.32, 8.91], [1.53, 0.94, 9.5], [6.11, 4.62, 10.38], [1.53, 3.7, 11.27], [0.0, 1.39, 11.78], [1.53, 2.31, 12.67], [0.0, 3.22, 13.58], [1.53, 0.91, 14.07], [0.0, 4.62, 14.98], [1.53, 3.71, 15.89], [0.0, 1.4, 16.38], [1.53, 2.31, 17.29], [0.0, 3.22, 18.2], [1.53, 0.91, 18.69], [0.0, 4.62, 19.6], [1.53, 3.74, 20.55], [0.0, 1.43, 20.95], [1.53, 2.3, 21.88], [0.0, 3.14, 22.88], [1.53, 0.72, 23.07], [0.0, 9.21, 24.16], [1.53, 2.33, 24.95], [6.11, 6.28, 7.08], [1.53, 6.87, 8.06], [6.11, 7.94, 8.91], [1.53, 5.56, 9.5], [6.11, 0.0, 10.38], [1.53, 8.31, 11.27], [0.0, 6.01, 11.78], [1.53, 6.93, 12.67], [0.0, 7.84, 13.58], [1.53, 5.53, 14.07], [0.0, 9.24, 14.98], [1.53, 8.33, 15.89], [0.0, 6.02, 16.38], [1.53, 6.93, 17.29], [0.0, 7.84, 18.2], [1.53, 5.53, 18.69], [0.0, 0.0, 19.6], [1.53, 8.32, 20.52], [0.0, 5.94, 21.1], [1.53, 6.96, 21.87], [0.0, 7.63, 22.89], [1.53, 4.93, 24.75], [6.11, 3.67, 24.82], [1.53, 8.37, 24.97], [3.06, 1.66, 7.08], [4.59, 2.25, 8.06], [3.06, 3.32, 8.91], [4.59, 0.94, 9.5], [3.06, 4.62, 10.38], [4.59, 3.7, 11.27], [3.06, 1.39, 11.78], [4.59, 2.31, 12.67], [3.06, 3.22, 13.58], [4.59, 0.91, 14.07], [3.06, 4.62, 14.98], [4.59, 3.71, 15.89], [3.06, 1.4, 16.38], [4.59, 2.31, 17.29], [3.06, 3.22, 18.2], [4.59, 0.91, 18.69], [3.06, 4.62, 19.6], [4.59, 3.74, 20.55], [3.06, 1.43, 20.95], [4.59, 2.3, 21.88], [3.06, 3.14, 22.88], [4.59, 0.71, 23.07], [3.06, 9.22, 24.16], [4.59, 2.33, 24.95], [3.06, 6.28, 7.08], [4.59, 6.87, 8.06], [3.06, 7.94, 8.91], [4.59, 5.56, 9.5], [3.06, 0.0, 10.38], [4.59, 8.31, 11.27], [3.06, 6.01, 11.78], [4.59, 6.93, 12.67], [3.06, 7.84, 13.58], [4.59, 5.53, 14.07], [3.06, 9.24, 14.98], [4.59, 8.33, 15.89], [3.06, 6.02, 16.38], [4.59, 6.93, 17.29], [3.06, 7.84, 18.2], [4.59, 5.53, 18.69], [3.06, 0.0, 19.6], [4.59, 8.32, 20.52], [3.06, 5.94, 21.1], [4.59, 6.96, 21.87], [3.06, 7.63, 22.89], [4.59, 4.93, 24.75], [3.06, 3.66, 24.82], [4.59, 8.37, 24.97], [1.52, 5.2, 43.29], [3.05, 6.74, 43.32], [4.58, 5.2, 43.29], [6.11, 6.74, 43.32], [3.05, 6.74, 41.24], [4.58, 5.2, 41.23], [6.11, 6.74, 41.24], [1.52, 5.2, 41.23], [4.58, 5.2, 39.18], [6.11, 6.74, 39.17], [1.52, 5.2, 39.18], [3.05, 6.74, 39.17], [6.11, 6.74, 37.12], [1.52, 5.2, 37.12], [3.05, 6.74, 37.12], [4.58, 5.2, 37.12], [1.53, 5.2, 35.09], [3.06, 6.74, 35.09], [4.59, 5.2, 35.09], [6.11, 6.74, 35.09], [3.06, 6.74, 33.06], [4.59, 5.2, 33.06], [0.0, 6.74, 33.06], [1.53, 5.2, 33.06], [4.59, 5.19, 31.0], [0.0, 6.74, 31.03], [1.53, 5.19, 31.0], [3.06, 6.74, 31.03], [0.0, 6.74, 28.97], [1.53, 5.19, 28.97], [3.06, 6.74, 28.97], [4.59, 5.19, 28.97], [1.53, 5.32, 26.87], [3.06, 6.74, 26.97], [4.59, 5.32, 26.87], [0.0, 6.74, 26.97], [1.52, 8.28, 43.29], [3.05, 0.58, 43.32], [4.58, 8.28, 43.29], [6.11, 0.58, 43.32], [3.05, 0.59, 41.24], [4.58, 8.28, 41.23], [6.11, 0.59, 41.24], [1.52, 8.28, 41.23], [4.58, 8.28, 39.18], [6.11, 0.58, 39.17], [1.52, 8.28, 39.18], [3.05, 0.58, 39.17], [6.11, 0.59, 37.12], [1.52, 8.28, 37.12], [3.05, 0.59, 37.12], [4.58, 8.28, 37.12], [1.53, 8.28, 35.09], [3.06, 0.59, 35.09], [4.59, 8.28, 35.09], [6.11, 0.59, 35.09], [3.06, 0.59, 33.06], [4.59, 8.28, 33.06], [0.0, 0.59, 33.06], [1.53, 8.28, 33.06], [4.59, 8.29, 31.01], [0.0, 0.59, 31.02], [1.53, 8.29, 31.01], [3.06, 0.59, 31.02], [0.0, 0.57, 28.95], [1.53, 8.29, 28.99], [3.06, 0.57, 28.95], [4.59, 8.29, 28.99], [1.53, 8.24, 26.92], [3.06, 0.59, 26.89], [4.59, 8.24, 26.92], [0.0, 0.59, 26.89], [1.52, 2.12, 43.29], [3.05, 3.66, 43.32], [4.58, 2.12, 43.29], [6.11, 3.66, 43.32], [3.05, 3.66, 41.24], [4.58, 2.12, 41.23], [6.11, 3.66, 41.24], [1.52, 2.12, 41.23], [4.58, 2.12, 39.18], [6.11, 3.66, 39.17], [1.52, 2.12, 39.18], [3.05, 3.66, 39.17], [6.11, 3.66, 37.12], [1.52, 2.12, 37.12], [3.05, 3.66, 37.12], [4.58, 2.12, 37.12], [1.53, 2.12, 35.09], [3.06, 3.66, 35.09], [4.59, 2.12, 35.09], [6.11, 3.66, 35.09], [3.06, 3.66, 33.06], [4.59, 2.12, 33.06], [0.0, 3.66, 33.06], [1.53, 2.12, 33.06], [4.59, 2.13, 30.99], [0.0, 3.66, 31.01], [1.53, 2.13, 30.99], [3.06, 3.66, 31.02], [0.0, 3.68, 28.91], [1.53, 2.13, 28.95], [3.06, 3.68, 28.91], [4.59, 2.13, 28.95], [1.53, 2.04, 26.92], [3.06, 3.69, 26.84], [4.59, 2.04, 26.92], [0.0, 3.69, 26.84]], "relaxed_positions_A": [[6.11, 1.66, 7.08], [1.53, 2.25, 8.06], [6.11, 3.32, 8.91], [1.53, 0.94, 9.5], [6.11, 4.62, 10.38], [1.53, 3.7, 11.27], [0.0, 1.39, 11.78], [1.53, 2.31, 12.67], [0.0, 3.22, 13.58], [1.53, 0.91, 14.07], [0.0, 4.62, 14.98], [1.53, 3.71, 15.89], [0.0, 1.4, 16.38], [1.53, 2.31, 17.29], [0.0, 3.22, 18.2], [1.53, 0.91, 18.69], [0.0, 4.62, 19.6], [1.53, 3.74, 20.52], [0.0, 1.44, 20.93], [1.53, 2.31, 21.92], [0.0, 3.22, 22.85], [1.54, 0.71, 23.09], [0.01, 9.21, 24.17], [1.53, 2.32, 24.96], [6.11, 6.28, 7.08], [1.53, 6.87, 8.06], [6.11, 7.94, 8.91], [1.53, 5.56, 9.5], [6.11, 0.0, 10.38], [1.53, 8.31, 11.27], [0.0, 6.01, 11.78], [1.53, 6.93, 12.67], [0.0, 7.84, 13.58], [1.53, 5.53, 14.07], [0.0, 9.24, 14.98], [1.53, 8.33, 15.89], [0.0, 6.02, 16.38], [1.53, 6.93, 17.29], [0.0, 7.84, 18.2], [1.53, 5.53, 18.69], [0.0, 0.0, 19.6], [1.53, 8.3, 20.52], [0.0, 5.95, 21.08], [1.53, 6.9, 21.92], [0.0, 7.67, 22.87], [1.53, 4.97, 24.76], [6.12, 3.67, 24.86], [1.53, 8.31, 24.98], [3.06, 1.66, 7.08], [4.59, 2.25, 8.06], [3.06, 3.32, 8.91], [4.59, 0.94, 9.5], [3.06, 4.62, 10.38], [4.59, 3.7, 11.27], [3.06, 1.39, 11.78], [4.59, 2.31, 12.67], [3.06, 3.22, 13.58], [4.59, 0.91, 14.07], [3.06, 4.62, 14.98], [4.59, 3.71, 15.89], [3.06, 1.4, 16.38], [4.59, 2.31, 17.29], [3.06, 3.22, 18.2], [4.59, 0.91, 18.69], [3.06, 4.62, 19.6], [4.59, 3.74, 20.52], [3.06, 1.44, 20.93], [4.59, 2.31, 21.92], [3.06, 3.22, 22.84], [4.59, 0.71, 23.09], [3.06, 9.22, 24.19], [4.59, 2.32, 24.95], [3.06, 6.28, 7.08], [4.59, 6.87, 8.06], [3.06, 7.94, 8.91], [4.59, 5.56, 9.5], [3.06, 0.0, 10.38], [4.59, 8.31, 11.27], [3.06, 6.01, 11.78], [4.59, 6.93, 12.67], [3.06, 7.84, 13.58], [4.59, 5.53, 14.07], [3.06, 9.24, 14.98], [4.59, 8.33, 15.89], [3.06, 6.02, 16.38], [4.59, 6.93, 17.29], [3.06, 7.84, 18.2], [4.59, 5.53, 18.69], [3.06, 0.0, 19.6], [4.59, 8.3, 20.51], [3.06, 5.95, 21.08], [4.59, 6.9, 21.91], [3.06, 7.67, 22.87], [4.59, 4.97, 24.76], [3.06, 3.66, 24.87], [4.6, 8.32, 24.99], [1.51, 5.2, 43.23], [3.04, 6.74, 43.25], [4.57, 5.2, 43.23], [6.1, 6.74, 43.25], [3.04, 6.74, 41.18], [4.57, 5.2, 41.16], [6.1, 6.74, 41.18], [1.51, 5.2, 41.16], [4.57, 5.2, 39.12], [6.1, 6.74, 39.1], [1.51, 5.2, 39.12], [3.04, 6.74, 39.1], [6.1, 6.74, 37.06], [1.51, 5.2, 37.06], [3.04, 6.74, 37.06], [4.57, 5.2, 37.06], [1.52, 5.2, 35.03], [3.05, 6.74, 35.03], [4.57, 5.2, 35.03], [6.1, 6.74, 35.03], [3.05, 6.74, 33.0], [4.58, 5.2, 33.0], [-0.01, 6.74, 33.0], [1.52, 5.2, 33.0], [4.58, 5.2, 30.97], [-0.0, 6.74, 30.98], [1.53, 5.2, 30.97], [3.06, 6.74, 30.98], [-0.0, 6.74, 28.97], [1.53, 5.19, 28.95], [3.06, 6.74, 28.97], [4.59, 5.19, 28.95], [1.53, 5.3, 26.9], [3.06, 6.75, 27.01], [4.59, 5.3, 26.9], [0.01, 6.75, 27.01], [1.51, 8.28, 43.23], [3.04, 0.59, 43.25], [4.57, 8.28, 43.23], [6.1, 0.59, 43.25], [3.04, 0.59, 41.18], [4.57, 8.28, 41.16], [6.1, 0.59, 41.18], [1.51, 8.28, 41.16], [4.57, 8.28, 39.12], [6.1, 0.59, 39.1], [1.51, 8.28, 39.12], [3.04, 0.59, 39.1], [6.1, 0.59, 37.06], [1.51, 8.28, 37.06], [3.04, 0.59, 37.06], [4.57, 8.28, 37.06], [1.52, 8.28, 35.03], [3.05, 0.59, 35.03], [4.57, 8.28, 35.03], [6.1, 0.59, 35.03], [3.05, 0.59, 33.0], [4.58, 8.28, 33.0], [-0.01, 0.59, 33.0], [1.52, 8.28, 33.0], [4.58, 8.29, 30.98], [-0.0, 0.59, 30.98], [1.53, 8.29, 30.98], [3.06, 0.59, 30.98], [0.0, 0.58, 28.95], [1.53, 8.3, 28.98], [3.06, 0.58, 28.94], [4.59, 8.3, 28.98], [1.53, 8.25, 26.97], [3.06, 0.59, 26.91], [4.6, 8.25, 26.97], [0.01, 0.58, 26.91], [1.51, 2.13, 43.23], [3.04, 3.67, 43.25], [4.57, 2.13, 43.23], [6.1, 3.67, 43.25], [3.04, 3.67, 41.18], [4.57, 2.13, 41.16], [6.1, 3.67, 41.18], [1.51, 2.13, 41.16], [4.57, 2.13, 39.12], [6.1, 3.66, 39.1], [1.51, 2.13, 39.12], [3.04, 3.66, 39.1], [6.1, 3.67, 37.06], [1.51, 2.13, 37.06], [3.04, 3.67, 37.06], [4.57, 2.13, 37.06], [1.52, 2.13, 35.03], [3.05, 3.67, 35.03], [4.57, 2.13, 35.03], [6.1, 3.67, 35.03], [3.05, 3.67, 33.0], [4.58, 2.13, 33.0], [-0.01, 3.67, 33.0], [1.52, 2.13, 33.0], [4.58, 2.13, 30.97], [-0.0, 3.67, 30.96], [1.53, 2.13, 30.97], [3.06, 3.67, 30.97], [0.0, 3.68, 28.93], [1.53, 2.14, 28.95], [3.06, 3.68, 28.92], [4.58, 2.13, 28.94], [1.53, 2.06, 26.95], [3.06, 3.71, 26.86], [4.6, 2.06, 26.95], [0.01, 3.7, 26.86]], "largest_force_eV_per_A": 0.067}, "notes_on_the_results": {"warnings": ["The joined cell has rearranged, moving an atom of F in NiF₂ by 1.6 Å, and another search could end elsewhere."]}, "run_times": ["structure search with the learned potential PET-MAD and D3 (204 atoms): 448 s on 16 vCPUs (AMD EPYC).", "r²SCAN+rVV10 potentials and edges of a bulk crystal in our DFT code, 2 runs (4 to 6 atoms): 6 to 7 s each on 16 vCPUs (AMD EPYC).", "HSE06 band edges of a bulk crystal in our DFT code, 2 runs (4 to 6 atoms): 9 to 16 s each on 16 vCPUs (AMD EPYC, Intel Xeon).", "r²SCAN+rVV10 relaxation of a slab in our DFT code, 3 runs (96 to 204 atoms): 407 to 1,640 s each on 16 vCPUs (AMD EPYC).", "r²SCAN+rVV10 single point of a slab in our DFT code, 3 runs (96 to 204 atoms): 170 to 947 s each on 16 vCPUs (AMD EPYC, Intel Xeon)."]}